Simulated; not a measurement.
{"formula": "Ba9Ge3N2", "space_group": "P-3m1", "property": "plasma frequency and Fermi velocity", "method": {"name": "r²SCAN", "program": "The DFT code and BoltzTraP2 26.3.1", "known_error": "In our tests on 28 metals, its plasma frequencies missed the measured ones by 13% in the median and were mostly too high, most of all in the magnets Fe and FeSn, at 1.7 and 2.6 times the measured."}, "notes": ["BoltzTraP2 interpolated the bands from 885 irreducible k-points. The sums over the Fermi surface are at 300 K, without spin–orbit coupling. The plasma frequency is Drude's, unscreened. All electrons are taken to have one mean free path λ, which isn't calculated. Correlations that make electrons heavier are left out."], "caution": "Some of these results are doubtful; see the notes after them.", "values": {"plasma_frequency_eV": 0.85, "rms_fermi_velocity_1e5_m_per_s": 2.49, "resistivity_times_mean_free_path_1e-16_ohm_m2": 214}, "structure": {"cell": {"a": 7.638, "c": 9.426}, "sites": [["Ba", "3e", 0.5, 0, 0], ["Ba", "6i", 0.1721, 0.8279, 0.3263], ["Ge", "1a", 0, 0, 0], ["Ge", "2d", "1/3", "2/3", 0.6651], ["N", "2d", "1/3", "2/3", 0.1857]], "relaxed_in": "r²SCAN", "starting_structure": "a guess, made by putting other elements into a known structure and scaling its cell"}, "ground_state": {"method": "r²SCAN", "program": "dft", "energy_above_hull_meV_per_atom": 56, "magnetic_order": "none"}, "notes_on_the_results": {"notes": ["On their own k-mesh, these sums have 0.15 states per eV and atom at the Fermi level.", "The resistivity times λ is 205 × 10⁻¹⁶ Ω m² in the ab plane and 236 along c, with a harmonic mean of 214.", "In this method it has few carriers, whose number rests on a slight overlap of the bands, so these figures are only rough.", "The remaining notes are on the crystal's structure and ground state.", "The ground state's bands, in r²SCAN, touch or overlap only slightly, and that functional can close a real gap."]}, "run_times": {"this_property": ["r²SCAN single point with band energies, 9 runs (14 atoms, 5×5×5 k-mesh): from 12 s (bands at 24 k-points) to 83 s (bands at 885 k-points) on 16 vCPUs (AMD EPYC), summing to 5.5 min.", "BoltzTraP2, band interpolation and Boltzmann transport, 5 runs (14 atoms, 13 bands): from 2 s (24 irreducible k-points) to 6 s (885 irreducible k-points) on 4 vCPUs (Intel Xeon), summing to 15 s.", "Together these used 88 vCPU-minutes."]}}